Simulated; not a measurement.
{"material": "P4/mbm Hf₃Si₂(110) on P2/c ZnWO₄(110)", "family": "metals on semiconductors and insulators", "design": {"substrate": "ZnWO4", "film": "Hf3Si2", "fit": 1}, "method": "One abrupt interface between two stoichiometric slabs in vacuum, at 0 K, with the film strained to the substrate. Indices are on the axes of each space group's standard setting. Each crystal was relaxed beforehand in r²SCAN+rVV10 in VASP. The learned potential PET-MAD ranked its faces and endings, and with D3 chose the arrangement, and but for magnetic metals and some other magnets set the film's thinning and inner displacements and each slab's far face, which DFT holds as they are. r²SCAN+rVV10 in our DFT code (PAW, 480 eV, dipole correction) relaxed up to 6 Å on each side of the interface, and the same atoms of each slab alone, for up to three pairs of endings. The values are those of the pair with the highest work of separation less the cost of its two cuts, which is the potential's less what the bare slabs gain in DFT. Band edges are those of the unstrained bulk crystals in HSE06, plus any spin–orbit shift from r²SCAN in VASP, lined up by the atoms' potentials in each slab's middle, and followed to the interface along any field there.", "check_against_measurements": {"summary": "The barriers were compared with published measurements on 249 pairs, whatever face was measured and with a pair's two barriers related by its measured gap, and were 0.45 eV off for electrons and 0.53 for holes (root mean square), with the largest misses on wide gaps. Their differences between two substrates under one metal beat predicting none, though for electrons only narrowly without the gaps of over 5 eV, but those between two metals on one substrate didn't: they were 0.44 eV off against 0.38, though 70% of those measured at 0.2 eV or more had the right sign. The works were compared with those of 62 pairs, mostly from liquid drops on ceramics or glass and then raised by 28% (the median by which the solid metals' calculated surface energies exceed their liquids' measured surface tensions), and were 0.76 J/m² too high on average, most of all on nitrides, SiC and diamond, and their differences were worse than predicting none (1.04 against 0.54 J/m²). The dipole is unchecked. Where two metals' barriers were calculated to differ by 0.65 eV or more, the measured difference was typically a third of that, so a ranking of metals is the calculation's, and may not hold in real contacts. The 25 electron barriers that were calculated at 0.6 eV or less, with 1.5 eV or more for holes, were 0.5 eV too low on average. About a fifth of the library was added after this comparison: most of its magnets, ordered alloys and semimetals, every crystal of over 24 atoms, and those with Pr, Nd or a noble gas. Eleven electron barriers with those metals, seven of them Cr's, were then 0.77 eV off, or 0.43 without Cr on BN, which was 2.2 eV too low. Three more were stopped unfinished.", "properties": {"electron barrier": {"bar": "missed, with an error in a change of substrate of 0.63 eV, against a bar of 0.40 and 1.31 for predicting no change", "least_change_taken_as_resolved": "0.65 eV"}, "hole barrier": {"bar": "missed, with an error in a change of substrate of 0.80 eV, against a bar of 0.40 and 1.71 for predicting no change", "least_change_taken_as_resolved": "0.8 eV"}}, "failed": {"a barrier's change between two metals on one substrate": "an error of 0.44 eV, against a bar of 0.40 and 0.38 for predicting no change", "work of separation": "an error in a change of 1.04 J/m², against a bar of 0.45 and 0.54 for predicting no change"}}, "known_limit": "Against measurements of liquid metals on crystals with a gap, this method's works of separation did worse than predicting no change. They are those of ideal, clean faces, and can be many times the measured ones, above all on diamond, SiC and nitrides.", "warnings": ["Nothing tests how far the two crystals would react in time, or whether this interface could be grown. Other faces, endings or oxygen contents can give very different values."], "caution": "Some of these results are doubtful; see the notes after them.", "substrate": {"formula": "ZnWO4", "space_group": "P2/c", "lattice_lengths_A": [4.661, 5.689, 4.908], "face": "(110)", "cells_in_the_ending": 1, "outer_planes_before_relaxing": "O, O at 1.1 Å, ZnWO₂ at 1.8 Å, ZnWO₂ at 2.8 Å (the cut goes through a plane of O₂, and leaves it partly filled, with O)", "on_the_relaxed_bare_face": "each element's outermost atom lies at a depth of 0.0 Å for O, 1.5 Å for W and 2.1 Å for Zn", "hse06_gap_eV": 4.35, "r2scan_rvv10_gap_without_spin_orbit_coupling_eV": 3.26, "spin_orbit_coupling_included": true, "bare_ionisation_energy_eV": 9.55, "bare_electron_affinity_eV": 5.2}, "film": {"formula": "Hf3Si2", "space_group": "P4/mbm", "lattice_lengths_A": [6.986, 6.986, 3.644], "face": "(110)", "cells_in_the_ending": 1, "outer_planes_before_relaxing": "Hf, Hf₂ at 0.8 Å, Hf at 1.5 Å, Si at 2.0 Å", "on_the_relaxed_bare_face": "each element's outermost atom lies at a depth of 0.0 Å for Hf and 1.9 Å for Si", "note": "The lattice lengths are the unstrained crystal's, and the bare levels the strained film's.", "bare_work_function_eV": 4.13}, "fit": "2 cells of Hf₃Si₂(110) on 2 of ZnWO₄(110), with [001] along [1-10], in 72.2 Å² and 180 atoms; the film is strained by +0.9% and −0.7% in the plane and +0.1% along its normal", "values": {"electron_barrier_eV": 0.48, "hole_barrier_eV": 3.87, "work_of_separation_J_per_m2": 3.55, "shortest_distance_across_A": 2.04, "interface_dipole_eV": -1.55}, "standard_errors": {}, "definitions": {"electron_barrier_eV": "The substrate's conduction edge less the Fermi level.", "hole_barrier_eV": "The Fermi level less the substrate's valence edge.", "work_of_separation_J_per_m2": "The energy to part the interface into two relaxed slabs, with the film still strained.", "shortest_distance_across_A": "The shortest distance between an atom of the substrate and one of the film.", "interface_dipole_eV": "How far joining raises the film's levels against the substrate's, from where a common vacuum level puts them."}, "search": ["the learned potential PET-MAD, with D3's dispersion, relaxed 48 placings of 6 pairs of endings, and has a work of separation of 3.50 J/m² for this one", "ZnWO₄ ends, before relaxing and in one cell of its face, in O, O at 1.1 Å, ZnWO₂ at 1.8 Å, ZnWO₂ at 2.8 Å (the cut goes through a plane of O₂, and leaves it partly filled, with O)", "Hf₃Si₂ ends, before relaxing and in one cell of its face, in Hf, Hf₂ at 0.8 Å, Hf at 1.5 Å, Si at 2.0 Å"], "other_endings": ["in the same DFT with ZnWO₄ ending in ZnWO₂, O₂ at 0.8 Å, O₂ at 2.0 Å, ZnWO₂ at 2.7 Å, which ranks 0.52 J/m² behind: electron barrier 0.51 eV, hole barrier 3.83 eV, dipole −1.35 eV and work of separation 3.08 J/m², with a bare ionisation energy of 9.32 eV for ZnWO₄ and Hf–O nearest across (its joined cell's furthest atom, of Zn, moved 2.55 Å; less sure, for a rearranged joined cell and the start of a reaction or of mixing)", "in the same DFT with ZnWO₄ ending in ZnWO₂, O₂ at 0.8 Å, O₂ at 2.0 Å, ZnWO₂ at 2.7 Å and Hf₃Si₂ ending in Si, Hf at 0.5 Å, Hf₂ at 1.2 Å, Hf at 2.0 Å, which ranks 0.61 J/m² behind: electron barrier 0.20 eV, hole barrier 4.15 eV, dipole −0.72 eV and work of separation 3.04 J/m², with a bare ionisation energy of 9.32 eV for ZnWO₄, a bare work function of 4.45 eV for Hf₃Si₂ and Si–O nearest across (its joined cell's furthest atom, of O, moved 1.13 Å; less sure, for charge in r²SCAN's own bands and the start of a reaction or of mixing)"], "bonding": "shortest distance across 2.04 Å (Hf–O, the film's atom first); contacts within 1.17 times their covalent radii and 0.7 Å of both atoms' shortest: Hf–O 23.5 per nm² at 2.04–2.40 Å, Hf–Zn 2.8 per nm² at 2.53–2.84 Å", "structure": {"cell_A": [[-0.039, 7.354, 0.0], [-9.817, 0.0, 0.0], [0.0, 0.0, 48.0]], "symbols": "O O W Zn O O O O Zn W O O O O W Zn O O O O Zn W O O O O W Zn O O O O Zn W O O O O W Zn O O O O Zn W O O O O W Zn O O O O Zn W O O O O W Zn O O O O Zn W O O O O W Zn O O O O Zn W O O O O W Zn O O O O Zn W O O O O W Zn O O O O Zn W O O O O W Zn O O O O Zn W O O Si Hf Hf Si Si Si Hf Hf Hf Hf Si Hf Hf Si Si Si Hf Hf Hf Hf Si Hf Hf Si Si Si Hf Hf Hf Hf Si Hf Hf Si Si Si Hf Hf Hf Hf Si Hf Hf Si Si Si Hf Hf Hf Hf Si Hf Hf Si Si Si Hf Hf Hf Hf", "substrate_atoms": 120, "positions_from_the_learned_potential_A": [[-4.18, 0.32, 7.41], [-2.01, 6.49, 8.64], [-3.49, 0.09, 8.94], [-3.48, 3.78, 9.52], [-2.82, 1.82, 9.29], [-4.38, 5.5, 9.33], [-0.16, 0.37, 10.13], [-1.68, 4.18, 10.13], [-1.21, 2.01, 10.5], [-1.09, 5.89, 10.41], [-2.6, 6.78, 11.03], [-4.38, 3.03, 11.15], [-0.36, 5.7, 12.06], [-2.08, 1.99, 12.28], [-3.63, 2.97, 12.79], [-3.61, 6.64, 12.73], [-2.86, 4.57, 12.98], [-4.53, 1.06, 13.03], [-0.27, 3.28, 13.83], [-1.95, 7.1, 13.87], [-1.19, 5.06, 14.07], [-1.17, 1.37, 14.09], [-2.72, 2.35, 14.59], [-4.4, 6.03, 14.74], [-0.43, 1.26, 15.72], [-2.11, 4.94, 15.87], [-3.66, 5.93, 16.37], [-3.64, 2.23, 16.39], [-2.88, 0.19, 16.6], [-4.56, 4.02, 16.63], [-0.31, 6.23, 17.44], [-1.95, 2.7, 17.47], [-1.19, 0.66, 17.68], [-1.21, 4.32, 17.69], [-2.76, 5.3, 18.2], [-4.4, 1.63, 18.35], [-0.47, 4.22, 19.32], [-2.11, 0.54, 19.47], [-3.66, 1.53, 19.98], [-3.68, 5.18, 20.0], [-2.92, 3.15, 20.2], [-4.6, 6.97, 20.23], [-0.31, 1.83, 21.04], [-2.01, 5.67, 21.11], [-1.24, 3.64, 21.19], [-1.23, 7.28, 21.28], [-2.75, 0.92, 21.81], [-4.46, 4.56, 22.14], [-0.62, 7.18, 22.97], [-2.08, 3.53, 23.12], [-3.88, 4.32, 23.78], [-3.79, 0.62, 23.4], [-3.23, 6.27, 24.23], [-4.18, 2.32, 24.3], [-0.32, 4.94, 24.91], [-1.9, 1.42, 25.23], [-1.33, 6.75, 24.73], [-0.95, 3.1, 24.57], [-2.6, 4.09, 25.55], [-0.21, 2.8, 26.45], [-9.08, 0.32, 7.41], [-6.92, 6.49, 8.64], [-8.4, 0.09, 8.94], [-8.39, 3.78, 9.52], [-7.72, 1.82, 9.29], [-9.29, 5.5, 9.33], [-5.07, 0.37, 10.13], [-6.59, 4.18, 10.13], [-6.12, 2.01, 10.5], [-6.0, 5.89, 10.41], [-7.51, 6.78, 11.03], [-9.28, 3.03, 11.15], [-5.27, 5.7, 12.06], [-6.99, 1.99, 12.28], [-8.53, 2.97, 12.79], [-8.52, 6.64, 12.73], [-7.77, 4.57, 12.98], [-9.44, 1.06, 13.03], [-5.17, 3.28, 13.83], [-6.86, 7.1, 13.87], [-6.1, 5.06, 14.07], [-6.08, 1.37, 14.09], [-7.63, 2.35, 14.59], [-9.31, 6.03, 14.74], [-5.34, 1.26, 15.72], [-7.02, 4.94, 15.87], [-8.57, 5.93, 16.37], [-8.55, 2.23, 16.39], [-7.79, 0.19, 16.6], [-9.47, 4.02, 16.63], [-5.21, 6.23, 17.44], [-6.86, 2.7, 17.47], [-6.1, 0.66, 17.68], [-6.12, 4.32, 17.69], [-7.67, 5.3, 18.2], [-9.31, 1.63, 18.35], [-5.37, 4.22, 19.32], [-7.02, 0.54, 19.47], [-8.57, 1.53, 19.98], [-8.59, 5.18, 20.0], [-7.83, 3.15, 20.2], [-9.51, 6.97, 20.23], [-5.19, 1.85, 21.07], [-6.93, 5.61, 21.09], [-6.13, 3.63, 21.19], [-6.17, 7.23, 21.24], [-7.66, 0.9, 21.77], [-9.38, 4.51, 22.06], [-5.5, 7.18, 22.87], [-6.91, 3.49, 23.12], [-8.69, 4.25, 23.68], [-8.13, 0.63, 23.61], [-8.0, 6.06, 23.96], [-9.2, 2.25, 23.83], [-5.17, 4.99, 25.22], [-6.66, 1.27, 24.98], [-8.42, 6.48, 25.78], [-6.0, 3.13, 24.74], [-7.64, 3.81, 25.68], [-5.54, 2.75, 26.8], [-3.67, 4.62, 40.59], [-1.99, 6.46, 39.49], [-5.38, 6.45, 39.49], [-9.78, 4.62, 39.44], [-7.38, 4.62, 39.44], [-3.68, 4.62, 38.23], [-8.59, 6.46, 37.79], [-6.13, 4.61, 37.0], [-1.22, 4.62, 37.01], [-3.68, 6.46, 36.26], [-8.58, 4.62, 35.76], [-6.88, 6.45, 34.55], [-0.48, 6.46, 34.55], [-4.89, 4.62, 34.55], [-2.46, 4.62, 34.55], [-8.58, 4.62, 33.33], [-3.68, 6.46, 32.84], [-1.22, 4.62, 32.08], [-6.13, 4.62, 32.08], [-8.58, 6.47, 31.37], [-3.68, 4.61, 30.85], [-1.95, 6.44, 29.68], [-5.39, 6.44, 29.64], [-9.82, 4.57, 29.64], [-7.34, 4.59, 29.64], [-3.63, 4.64, 28.41], [-8.62, 6.52, 28.26], [-6.29, 4.81, 27.08], [-1.11, 4.8, 27.05], [-3.72, 6.3, 26.32], [-3.65, 0.94, 40.59], [-1.97, 2.78, 39.49], [-5.36, 2.78, 39.49], [-9.76, 0.94, 39.44], [-7.37, 0.94, 39.44], [-3.66, 0.94, 38.23], [-8.57, 2.78, 37.79], [-6.11, 0.94, 37.0], [-1.2, 0.94, 37.01], [-3.66, 2.78, 36.26], [-8.56, 0.94, 35.76], [-6.87, 2.77, 34.55], [-0.46, 2.78, 34.55], [-4.87, 0.94, 34.55], [-2.44, 0.95, 34.55], [-8.56, 0.94, 33.33], [-3.66, 2.78, 32.84], [-1.2, 0.94, 32.08], [-6.11, 0.94, 32.08], [-8.56, 2.79, 31.35], [-3.66, 0.93, 30.85], [-2.02, 2.76, 29.61], [-5.32, 2.77, 29.53], [-9.79, 1.03, 29.66], [-7.3, 1.01, 29.62], [-3.6, 0.76, 28.39], [-8.59, 2.85, 27.94], [-6.2, 0.71, 26.92], [-1.07, 0.86, 27.15], [-3.52, 2.48, 26.47]], "relaxed_positions_A": [[-4.18, 0.32, 7.41], [-2.01, 6.49, 8.64], [-3.49, 0.09, 8.94], [-3.48, 3.78, 9.52], [-2.82, 1.82, 9.29], [-4.38, 5.5, 9.33], [-0.16, 0.37, 10.13], [-1.68, 4.18, 10.13], [-1.21, 2.01, 10.5], [-1.09, 5.89, 10.41], [-2.6, 6.78, 11.03], [-4.38, 3.03, 11.15], [-0.36, 5.7, 12.06], [-2.08, 1.99, 12.28], [-3.63, 2.97, 12.79], [-3.61, 6.64, 12.73], [-2.86, 4.57, 12.98], [-4.53, 1.06, 13.03], [-0.27, 3.28, 13.83], [-1.95, 7.1, 13.87], [-1.19, 5.06, 14.07], [-1.17, 1.37, 14.09], [-2.72, 2.35, 14.59], [-4.4, 6.03, 14.74], [-0.43, 1.26, 15.72], [-2.11, 4.94, 15.87], [-3.66, 5.93, 16.37], [-3.64, 2.23, 16.39], [-2.88, 0.19, 16.6], [-4.56, 4.02, 16.63], [-0.31, 6.23, 17.44], [-1.95, 2.7, 17.47], [-1.19, 0.66, 17.68], [-1.21, 4.32, 17.69], [-2.76, 5.3, 18.2], [-4.4, 1.63, 18.35], [-0.47, 4.22, 19.32], [-2.11, 0.54, 19.47], [-3.66, 1.53, 19.98], [-3.68, 5.18, 20.0], [-2.92, 3.15, 20.2], [-4.6, 6.97, 20.23], [-0.3, 1.82, 21.05], [-2.02, 5.66, 21.08], [-1.24, 3.64, 21.24], [-1.24, 7.26, 21.3], [-2.76, 0.91, 21.79], [-4.47, 4.52, 22.17], [-0.68, 7.15, 22.98], [-2.06, 3.53, 23.13], [-3.92, 4.34, 23.88], [-3.79, 0.6, 23.4], [-3.26, 6.3, 24.28], [-4.23, 2.29, 24.21], [-0.31, 4.93, 24.94], [-1.91, 1.44, 25.2], [-1.36, 6.76, 24.81], [-0.96, 3.12, 24.57], [-2.58, 4.08, 25.51], [-0.32, 2.89, 26.48], [-9.08, 0.32, 7.41], [-6.92, 6.49, 8.64], [-8.4, 0.09, 8.94], [-8.39, 3.78, 9.52], [-7.72, 1.82, 9.29], [-9.29, 5.5, 9.33], [-5.07, 0.37, 10.13], [-6.59, 4.18, 10.13], [-6.12, 2.01, 10.5], [-6.0, 5.89, 10.41], [-7.51, 6.78, 11.03], [-9.28, 3.03, 11.15], [-5.27, 5.7, 12.06], [-6.99, 1.99, 12.28], [-8.53, 2.97, 12.79], [-8.52, 6.64, 12.73], [-7.77, 4.57, 12.98], [-9.44, 1.06, 13.03], [-5.17, 3.28, 13.83], [-6.86, 7.1, 13.87], [-6.1, 5.06, 14.07], [-6.08, 1.37, 14.09], [-7.63, 2.35, 14.59], [-9.31, 6.03, 14.74], [-5.34, 1.26, 15.72], [-7.02, 4.94, 15.87], [-8.57, 5.93, 16.37], [-8.55, 2.23, 16.39], [-7.79, 0.19, 16.6], [-9.47, 4.02, 16.63], [-5.21, 6.23, 17.44], [-6.86, 2.7, 17.47], [-6.1, 0.66, 17.68], [-6.12, 4.32, 17.69], [-7.67, 5.3, 18.2], [-9.31, 1.63, 18.35], [-5.37, 4.22, 19.32], [-7.02, 0.54, 19.47], [-8.57, 1.53, 19.98], [-8.59, 5.18, 20.0], [-7.83, 3.15, 20.2], [-9.51, 6.97, 20.23], [-5.19, 1.83, 21.06], [-6.93, 5.62, 21.05], [-6.1, 3.64, 21.26], [-6.17, 7.23, 21.26], [-7.65, 0.92, 21.77], [-9.37, 4.51, 22.04], [-5.52, 7.15, 22.89], [-6.92, 3.51, 23.09], [-8.69, 4.29, 23.68], [-8.05, 0.7, 23.66], [-8.05, 6.11, 23.91], [-9.21, 2.27, 23.86], [-5.32, 5.15, 25.18], [-6.68, 1.34, 25.0], [-8.47, 6.45, 25.77], [-5.99, 3.22, 24.75], [-7.67, 3.96, 25.59], [-5.64, 2.82, 26.75], [-3.81, 4.71, 40.67], [-2.13, 6.55, 39.57], [-5.52, 6.55, 39.57], [-9.92, 4.71, 39.52], [-7.52, 4.71, 39.52], [-3.81, 4.71, 38.31], [-8.73, 6.55, 37.88], [-6.26, 4.71, 37.09], [-1.36, 4.71, 37.09], [-3.82, 6.55, 36.34], [-8.72, 4.71, 35.85], [-7.02, 6.54, 34.63], [-0.62, 6.55, 34.63], [-5.02, 4.71, 34.64], [-2.6, 4.72, 34.63], [-8.72, 4.71, 33.41], [-3.82, 6.55, 32.92], [-1.36, 4.71, 32.16], [-6.26, 4.71, 32.16], [-8.73, 6.55, 31.43], [-3.82, 4.71, 30.91], [-2.13, 6.53, 29.7], [-5.53, 6.54, 29.68], [-9.97, 4.67, 29.7], [-7.48, 4.68, 29.69], [-3.78, 4.72, 28.4], [-8.75, 6.59, 28.27], [-6.43, 4.88, 27.14], [-1.25, 4.87, 27.11], [-3.91, 6.42, 26.36], [-3.79, 1.03, 40.67], [-2.11, 2.87, 39.57], [-5.5, 2.87, 39.57], [-9.9, 1.03, 39.52], [-7.5, 1.03, 39.52], [-3.79, 1.03, 38.31], [-8.71, 2.87, 37.88], [-6.24, 1.03, 37.09], [-1.34, 1.03, 37.09], [-3.8, 2.87, 36.34], [-8.7, 1.03, 35.85], [-7.0, 2.87, 34.63], [-0.6, 2.88, 34.63], [-5.0, 1.03, 34.64], [-2.58, 1.04, 34.63], [-8.7, 1.03, 33.41], [-3.8, 2.87, 32.92], [-1.34, 1.03, 32.16], [-6.24, 1.03, 32.16], [-8.71, 2.88, 31.41], [-3.79, 1.02, 30.91], [-2.17, 2.86, 29.65], [-5.46, 2.87, 29.65], [-9.94, 1.09, 29.72], [-7.45, 1.08, 29.68], [-3.74, 0.88, 28.42], [-8.74, 2.92, 28.03], [-6.39, 0.83, 26.98], [-1.19, 0.97, 27.18], [-3.65, 2.57, 26.41]], "largest_force_eV_per_A": 0.04}, "notes_on_the_results": {"warnings": ["ZnWO₄'s bare levels, and so the dipole, are those of its partly filled plane, and may be far from a real surface's. So may the line-up, where the crystals hardly bond.", "The joined cell has rearranged, moving an atom of Zn in ZnWO₄ by 2.5 Å, and another search could end elsewhere."]}, "run_times": ["structure search with the learned potential PET-MAD and D3 (180 atoms): 494 s on 16 vCPUs (AMD EPYC).", "r²SCAN+rVV10 potentials and edges of a bulk crystal in our DFT code (12 atoms): 11 s on 16 vCPUs (Intel Xeon).", "HSE06 band edges of a bulk crystal in our DFT code (12 atoms): 9 s on 16 vCPUs (AMD EPYC).", "r²SCAN+rVV10 relaxation of a slab in our DFT code, 8 runs (60 to 180 atoms): 61 to 2,079 s each on 16 vCPUs (AMD EPYC, Intel Xeon).", "r²SCAN+rVV10 single point of a slab in our DFT code, 7 runs (60 to 180 atoms): 109 to 541 s each on 16 vCPUs (AMD EPYC, Intel Xeon)."]}